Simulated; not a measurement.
{"series": "Adsorption of CH3 on bare oxides", "what_changes": "the oxide", "about": "These values are gathered from the members' own records, and the series may have further members that aren't given here. A pair of members is compared in the methods that have both. The methods disagree on it if two put it in opposite orders, each by more than any stated margin, and it's otherwise too close to tell if one is within that margin. Signs are counted likewise. A percentage is null where the mean size is within the margin. Agreement between methods doesn't show that they're right.", "quantities": [{"quantity": "adsorption energy, in eV", "methods_and_checks": ["Plane-wave PAW DFT, with one adsorbate in a periodic slab's cell. A learned potential proposed the poses, r²SCAN+rVV10 relaxed the best, and the other functionals took its lowest structure, which they relaxed again on metals and left as it was elsewhere, so another form may be lower in them. Each value is for the lowest structure found in which the adsorbate stays whole, counted from the clean slab and the free adsorbate, and is negative for binding. A member that reacted in every start, or in effect in its lowest structure, is missing. Reactions weren't searched for and no barrier was calculated, so a member with no remark on a lower product may be only metastable too. Members can also differ in their cell, as each one's coverage shows, and unlike surfaces in their slab's thickness and in how fully they're ended."], "members": [{"member": "bare α-Al₂O₃(0001)", "note": "0.7 per nm²; C bonded to the surface's Al at 2.27 Å; its class is unchecked against measurements", "r²SCAN+rVV10": -0.67, "rev-vdW-DF2": -0.69, "RPBE-D3": -0.63, "HSE06-D3": -0.65, "ωB97M-V": -0.57}, {"member": "bare anatase TiO₂(101)", "note": "0.9 per nm²; C bonded to the surface's O at 1.42 Å; on a denser k-mesh than usual; this state may have a partly filled band, so its energy may depend more than usual on the coverage; its class is unchecked against measurements; its own record has a doubt", "r²SCAN+rVV10": -1.27, "rev-vdW-DF2": -1.52, "RPBE-D3": -1.33}, {"member": "bare monoclinic ZrO₂(-111)", "note": "0.8 per nm²; C bonded to the surface's Zr at 2.79 Å; its class is unchecked against measurements", "r²SCAN+rVV10": -0.48, "rev-vdW-DF2": -0.45, "RPBE-D3": -0.42, "HSE06-D3": -0.48, "ωB97M-V": -0.48}, {"member": "bare monoclinic HfO₂(-111)", "note": "0.8 per nm²; C bonded to the surface's Hf at 2.75 Å; its class is unchecked against measurements", "r²SCAN+rVV10": -0.52, "rev-vdW-DF2": -0.48, "RPBE-D3": -0.44, "HSE06-D3": -0.51, "ωB97M-V": -0.51}], "agreement": {"margin": 0.05, "all methods": {"on_each_member's_sign": {"agree": 4, "disagree": 0}, "on_each_pair's_order": {"agree": 5, "disagree": 0, "too_close_to_tell": 1}}, "rev-vdW-DF2 against r²SCAN+rVV10": {"on_each_member's_sign": {"agree": 4, "disagree": 0}, "on_each_pair's_order": {"agree": 5, "disagree": 0, "too_close_to_tell": 1}, "mean_difference": -0.05, "mean_absolute_difference_as_percent_of_the_mean_size": 11.6, "mean_absolute_difference_in_changes_between_members_as_percent_of_their_mean_size": 36.5}, "RPBE-D3 against r²SCAN+rVV10": {"on_each_member's_sign": {"agree": 4, "disagree": 0}, "on_each_pair's_order": {"agree": 5, "disagree": 0, "too_close_to_tell": 1}, "mean_difference": 0.03, "mean_absolute_difference_as_percent_of_the_mean_size": 8.2, "mean_absolute_difference_in_changes_between_members_as_percent_of_their_mean_size": 17.5}, "HSE06-D3 against r²SCAN+rVV10": {"on_each_member's_sign": {"agree": 3, "disagree": 0}, "on_each_pair's_order": {"agree": 2, "disagree": 0, "too_close_to_tell": 1}, "mean_difference": 0.01, "mean_absolute_difference_as_percent_of_the_mean_size": 1.8, "mean_absolute_difference_in_changes_between_members_as_percent_of_their_mean_size": 10.5}, "ωB97M-V against r²SCAN+rVV10": {"on_each_member's_sign": {"agree": 3, "disagree": 0}, "on_each_pair's_order": {"agree": 2, "disagree": 0, "too_close_to_tell": 1}, "mean_difference": 0.0367, "mean_absolute_difference_as_percent_of_the_mean_size": 6.6, "mean_absolute_difference_in_changes_between_members_as_percent_of_their_mean_size": 52.6}}}]}